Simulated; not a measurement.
{"formula": "Sc10Ga3As3", "space_group": "P-62m", "property": "plasma frequency and Fermi velocity", "method": {"name": "r²SCAN", "program": "The DFT code and BoltzTraP2 26.3.1", "known_error": "In our tests on 28 metals, its plasma frequencies missed the measured ones by 13% in the median and were mostly too high, most of all in the magnets Fe and FeSn, at 1.7 and 2.6 times the measured."}, "notes": ["BoltzTraP2 interpolated the bands from 72 irreducible k-points. The sums over the Fermi surface are at 300 K, without spin–orbit coupling. The plasma frequency is Drude's, unscreened. All electrons are taken to have one mean free path λ, which isn't calculated. Correlations that make electrons heavier are left out.", "These are the figures of the magnetic order that is given, and can change much with that order."], "caution": "The crystal's structure or ground state is in some doubt; see the notes after the results.", "values": {"plasma_frequency_eV": 1.47, "rms_fermi_velocity_1e5_m_per_s": 1.95, "resistivity_times_mean_free_path_1e-16_ohm_m2": 47.7, "lowest_plasma_frequency_eV": 1.12, "highest_plasma_frequency_eV": 1.62, "resistivity_times_mean_free_path_along_best_axis_1e-16_ohm_m2": 41.1, "resistivity_times_mean_free_path_along_worst_axis_1e-16_ohm_m2": 70.0, "spin_polarisation_of_current_percent": 27}, "structure": {"cell": {"a": 7.934, "c": 5.906}, "sites": [["Sc", "3f", 0.2398, 0, 0], ["Sc", "3g", 0.7595, 0, 0.5], ["Sc", "4h", "1/3", "2/3", 0.2465], ["Ga", "3f", 0.6062, 0, 0], ["As", "3g", 0.3926, 0, 0.5]], "relaxed_in": "r²SCAN", "starting_structure": "a guess, made by putting other elements into another crystal's structure, and relaxing or resizing it with learned potentials"}, "ground_state": {"method": "r²SCAN", "program": "dft", "energy_above_hull_meV_per_atom": 0, "magnetic_order": "ferromagnetic", "kind_of_order_is_decided_in_this_method": false}, "notes_on_the_results": {"notes": ["The plasma frequency is 1.62 eV in the ab plane and 1.12 along c, with a root mean square of 1.47.", "The resistivity times λ is 41.1 × 10⁻¹⁶ Ω m² in the ab plane and 70.0 along c, with a harmonic mean of 47.7.", "The mean plasma frequency is 1.17 eV for the majority spin and 0.89 eV for the minority spin, which add in squares. In these sums the two spins have 0.19 and 0.24 states per eV and atom, with root-mean-square velocities of 2.34 and 1.58 × 10⁵ m/s. With one relaxation time, the current's spin polarisation is 27%, in favour of the majority spin.", "The remaining notes are on the crystal's structure and ground state.", "The magnetic order is undecided, since the lowest states are too close to rank with confidence. DFT often gives a metal weak moments that the real one lacks, so this one's may not be real."]}, "run_times": {"this_property": ["r²SCAN single point with band energies, 3 runs (16 atoms, 441 k-points, spin-polarised): from 49 s (bands at 35 k-points) to 2.0 min (bands at 320 k-points) on 16 vCPUs (AMD EPYC), summing to 4.2 min.", "BoltzTraP2, band interpolation and Boltzmann transport, 2 runs (16 atoms, 16 bands): 3 s (35 irreducible k-points) and 3 s (72 irreducible k-points) on 4 vCPUs (Intel Xeon).", "Together these used 68 vCPU-minutes."]}}